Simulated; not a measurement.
{"material": "amorphous Si₈₇Al₁₃ oxynitride with 33% N", "family": "silicate, aluminate and oxynitride glasses", "design": {"Al": 13, "Mg": 0, "Sr": 0, "La": 0, "Y": 0, "Sc": 0, "Ta": 0, "Ti": 0, "nitrogen": 33}, "nominal_atomic_percent": {"Si": 32.7, "Al": 4.88, "O": 41.82, "N": 20.6}, "method": "One small cell of this glass, which a learned potential quenched from the melt. r²SCAN in the DFT code relaxed the atoms without spin, in a cell whose volume the potential had set, and HSE06 was run on the result. A gap lies between a cell's highest filled and lowest empty levels at Γ, so tail and defect states count. The formation energy is from the elements' crystals and O₂ and N₂ molecules, with no correction. The quench is many orders of magnitude faster than any real melt's, and the glass has no hydrogen or pores, so a deposited film may be denser or lighter. This composition may crystallise, unmix or lose nitrogen when it is really melted.", "check_against_measurements": "None of these values has been checked against measurements.", "atoms_in_the_cell": {"Al": 4, "N": 16, "O": 34, "Si": 26}, "shows_crystalline_order": false, "formation_energy_ev_per_atom": -2.241, "r2scan_gap_ev": 3.889, "hse06_gap_ev": 4.881, "relaxation": {"converged": true, "steps": 6, "energy_change_ev": -0.083, "largest_force_left_ev_per_angstrom": 0.024}, "structure_from_the_learned_potential": {"cubic_cell_side_angstrom": 10.068, "positions_angstrom": {"Al": [[3.453, 4.453, 8.619], [9.0, 9.444, 7.767], [7.765, 4.608, 0.004], [0.726, 7.371, 6.884]], "N": [[5.632, 5.916, 4.171], [3.197, 6.979, 4.661], [9.07, 2.575, 3.36], [1.386, 1.016, 9.16], [7.364, 2.955, 9.431], [2.706, 1.866, 6.508], [7.005, 0.784, 3.979], [8.243, 1.05, 1.138], [9.276, 9.488, 3.199], [4.135, 9.822, 0.755], [3.539, 9.789, 8.041], [0.511, 8.022, 5.155], [8.431, 9.73, 6.028], [1.157, 4.29, 2.024], [1.888, 8.683, 2.684], [5.296, 0.372, 5.775]], "O": [[1.603, 3.83, 8.3], [10.037, 6.951, 1.735], [2.342, 6.909, 7.117], [8.058, 4.925, 4.673], [0.657, 1.656, 1.57], [8.933, 0.95, 8.681], [6.164, 0.499, 9.231], [9.272, 3.447, 7.668], [5.664, 1.959, 1.239], [4.119, 5.205, 7.181], [8.46, 4.78, 1.879], [3.156, 2.496, 1.46], [6.447, 3.599, 3.152], [2.306, 8.329, 10.012], [4.276, 0.841, 3.166], [3.118, 4.976, 0.167], [3.98, 4.66, 2.575], [1.741, 2.536, 3.996], [7.356, 1.959, 6.744], [6.784, 6.519, 6.702], [7.94, 7.495, 4.53], [0.672, 8.852, 7.94], [10.002, 5.947, 7.473], [3.731, 2.728, 8.781], [8.122, 8.115, 8.387], [6.991, 5.916, 9.316], [0.049, 9.35, 0.626], [2.214, 4.572, 5.595], [9.668, 4.93, 9.86], [4.293, 3.319, 4.726], [5.37, 8.571, 3.788], [4.051, 7.338, 2.042], [5.53, 8.067, 8.764], [2.797, 9.568, 5.271]], "Si": [[2.726, 3.055, 5.213], [8.368, 0.926, 2.884], [2.887, 4.122, 1.504], [9.04, 8.7, 4.751], [4.557, 7.171, 3.623], [2.064, 8.334, 4.454], [4.879, 9.529, 9.193], [3.108, 8.525, 1.395], [3.08, 5.913, 6.105], [7.094, 6.239, 5.101], [8.169, 2.346, 8.076], [6.861, 1.565, 0.247], [9.93, 0.89, 0.321], [2.319, 2.152, 8.22], [10.031, 5.362, 1.44], [0.248, 8.609, 2.078], [3.655, 0.35, 6.393], [0.655, 2.746, 2.791], [5.089, 4.323, 3.704], [8.013, 3.929, 3.372], [5.415, 0.104, 4.054], [4.242, 1.281, 1.591], [0.136, 4.602, 8.254], [7.062, 0.692, 5.752], [6.842, 7.152, 8.266], [1.978, 9.473, 8.842]]}}, "structure_relaxed_by_dft": {"cubic_cell_side_angstrom": 10.068, "positions_angstrom": {"Al": [[3.486, 4.454, 8.614], [8.998, 9.462, 7.759], [7.782, 4.618, 10.048], [0.739, 7.362, 6.896]], "N": [[5.629, 5.918, 4.17], [3.201, 6.981, 4.664], [9.06, 2.579, 3.359], [1.396, 1.027, 9.205], [7.36, 2.953, 9.439], [2.723, 1.882, 6.516], [6.992, 0.784, 3.965], [8.247, 1.037, 1.133], [9.262, 9.47, 3.194], [4.136, 9.817, 0.748], [3.528, 9.817, 8.049], [0.508, 8.02, 5.169], [8.425, 9.736, 6.02], [1.152, 4.271, 2.016], [1.889, 8.684, 2.682], [5.296, 0.379, 5.772]], "O": [[1.623, 3.818, 8.29], [10.048, 6.939, 1.745], [2.348, 6.901, 7.127], [8.052, 4.938, 4.672], [0.656, 1.62, 1.624], [8.93, 0.956, 8.669], [6.158, 0.497, 9.219], [9.265, 3.455, 7.665], [5.675, 1.934, 1.25], [4.132, 5.197, 7.168], [8.452, 4.78, 1.869], [3.159, 2.488, 1.437], [6.439, 3.603, 3.154], [2.313, 8.309, 10.009], [4.27, 0.848, 3.16], [3.105, 4.973, 0.161], [3.973, 4.65, 2.569], [1.745, 2.538, 4.0], [7.336, 1.973, 6.745], [6.777, 6.533, 6.695], [7.938, 7.503, 4.536], [0.678, 8.866, 7.931], [9.999, 5.943, 7.479], [3.749, 2.73, 8.812], [8.116, 8.128, 8.363], [6.986, 5.919, 9.3], [0.054, 9.337, 0.627], [2.21, 4.582, 5.598], [9.668, 4.931, 9.856], [4.294, 3.328, 4.73], [5.349, 8.579, 3.785], [4.054, 7.335, 2.027], [5.516, 8.069, 8.742], [2.805, 9.561, 5.278]], "Si": [[2.726, 3.071, 5.223], [8.36, 0.909, 2.882], [2.882, 4.107, 1.494], [9.043, 8.702, 4.758], [4.548, 7.17, 3.614], [2.062, 8.329, 4.464], [4.878, 9.528, 9.187], [3.11, 8.521, 1.396], [3.091, 5.915, 6.11], [7.09, 6.254, 5.102], [8.164, 2.353, 8.075], [6.863, 1.547, 0.242], [9.937, 0.885, 0.35], [2.353, 2.153, 8.239], [10.026, 5.352, 1.433], [0.25, 8.605, 2.081], [3.653, 0.357, 6.393], [0.653, 2.744, 2.806], [5.077, 4.328, 3.704], [8.004, 3.934, 3.387], [5.396, 0.103, 4.057], [4.243, 1.271, 1.585], [0.166, 4.594, 8.243], [7.067, 0.706, 5.735], [6.837, 7.162, 8.256], [1.975, 9.48, 8.857]]}}, "run_times": ["a learned potential's quench at 7 K/ps in LAMMPS, 4 melts to a run, 4 runs (399 to 402 atoms): 4,190 to 4,962 s each on 4 vCPUs (AMD EPYC).", "a learned potential's quench of 6 small cells in LAMMPS (80 atoms): 216 s on 4 vCPUs (AMD EPYC).", "r²SCAN relaxation, 6 runs (77 to 80 atoms): 19 to 56 s each on 16 vCPUs (Intel Xeon).", "r²SCAN single point, 6 runs (77 to 80 atoms): 6 to 20 s each on 16 vCPUs (Intel Xeon).", "HSE06 single point, 6 runs (77 to 80 atoms): 17 to 38 s each on 16 vCPUs (Intel Xeon)."]}